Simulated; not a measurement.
{"formula": "YMg4In2", "space_group": "P4_2/mnm", "property": "orbital make-up of the electronic states", "method": {"name": "r²SCAN, with Löwdin's projections of the states", "program": "our DFT code", "known_error": "In our tests on 61 crystals, our DFT code and VASP agreed within 0.05 eV on a centre and 1 point on a share nine times in ten, but another choice of orbitals often changes a share by 10 to 60% of itself, and typically moves a centre by 0.1 eV, or by 0.3 for an early metal's d and 0.7 for a metal's p."}, "notes": ["Our DFT code projects the states on free atoms' orbitals, made orthogonal by Löwdin's method, and our own script averages over energy, so counts and shares are approximate.", "A shell's centre is the mean energy of the middle 80% of its filled states, over all its element's atoms, and its marks are the means around their 10% and 90% points. Its count includes its share of the bonds, so a formally empty shell has one too.", "Energies are from the Fermi level, and states are counted down to −17 eV. A shell may have gaps between its marks, so its centre is a mean and needn't be a level. Weight in a distant band can pull a mark far out, and the centre too.", "Densities of states are of both spins, and are converged to about 5%, except beside narrow peaks and in dips. Those at the Fermi level are averaged over about 0.1 eV, so beside a steep edge they take in its tail.", "The rest of the states lies in shells that aren't named, such as most elements' outer s, or in no orbital, as between the atoms. Most metals' empty p shells aren't projected on, so their neighbours' counts and shares take in part of that weight.", "The d shell of Y is wide enough to take in part of the neighbours' states, so its weight in the filled states and at the Fermi level can be too high.", "These states are calculated without spin–orbit coupling, which would split In 5p."], "structure": {"cell": {"a": 8.52, "c": 4.639}, "sites": [["Y", "2a", 0, 0, 0], ["Mg", "8i", 0.1514, 0.602, 0], ["In", "4f", 0.2987, 0.2987, 0]], "relaxed_in": "r²SCAN", "starting_structure": "a guess, made by putting other elements into a known structure and scaling its cell"}, "values": {"filled_shells": {"Y 4d": {"electrons_per_atom": 2.1, "centre_eV": -1.57, "lower_mark_eV": -5.2, "upper_mark_eV": -0.2}, "In 5s": {"electrons_per_atom": 1.5, "centre_eV": -5.94, "lower_mark_eV": -7.4, "upper_mark_eV": -2.6}, "In 5p": {"electrons_per_atom": 3.5, "centre_eV": -2.16, "lower_mark_eV": -4.4, "upper_mark_eV": -0.6}}, "states_at_the_fermi_level_per_eV_per_atom": 0.47, "mean_states_per_eV_per_atom_in_ranges_from_the_fermi_level": {"−1.5 to 0 eV": 0.49, "−0.3 to 0 eV": 0.5, "0 to 0.3 eV": 0.46, "0 to 1.5 eV": 0.39}, "shares_at_the_fermi_level_percent": {"Y 4d": 35, "In 5p": 29, "In 5s": 2, "the rest": 33}, "states_at_the_fermi_level_per_eV_per_atom_of_its_element": {"Y 4d": 1.16, "In 5s": 0.041, "In 5p": 0.48}}, "ground_state": {"method": "r²SCAN", "program": "our DFT code", "energy_above_hull_meV_per_atom": 59, "magnetic_order": "none"}, "notes_on_the_results": {"notes": ["Within 1.5 eV of the Fermi level the density of states, per eV and atom and averaged over about 0.1 eV, is highest (0.68) at −0.95 eV. It stays above half of that from −2.38 to −0.63 eV, which reaches beyond those 1.5 eV. Within 1.5 eV of the Fermi level it is lowest (0.31) at +0.55 eV."]}, "run_times": {"this_property": ["Our DFT code, r²SCAN single point with density of states (14 atoms, 128 k-points, 896-point k-mesh for the density of states): 23 s on 16 vCPUs (AMD EPYC)."]}}